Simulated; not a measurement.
{"formula": "CsCm(SeO4)2", "space_group": "P-3", "property": "effective masses", "method": {"name": "r²SCAN without spin–orbit coupling or phonons, as the bare bands' conductivity masses, averaged over each edge's carriers at 300 K", "program": "The DFT code and BoltzTraP2 26.3.1"}, "notes": ["A carrier's mass is the harmonic mean over directions.", "The distance to the next band is the least at one k-point, among the states within 0.1 eV of the edge.", "The masses are averaged over magnetic domains.", "The moments are held in their order, which a real crystal may have lost at 300 K. Another order, even of nearly the same energy, can halve or double a heavy mass.", "Values are capped at 50 mₑ. A heavier mass is only rough, and the interpolation's noise can make it far too light.", "In reality an actinide's 5f bands are much changed by spin–orbit coupling and by correlation, which are left out, so the figures for any edge that is made of them are only a rough guide.", "The remaining notes are on the crystal's structure and ground state.", "Nearly all the compounds of Cm from which the hull is built are copies of like elements' compounds, so a missing competing phase is likelier than usual.", "The gap in r²SCAN is typically 20 to 30% too narrow, by our tests.", "With spin–orbit coupling a gap in r²SCAN is usually too narrow, so it needn't be nearer the real one than the gap without.", "r²SCAN can choose the wrong magnetic order, or give one to a crystal that really has none."], "caution": "Some of these results are doubtful; see the notes after them.", "values": {"electron_mass_mₑ": 0.68, "electron_masses_by_direction_mₑ": {"in the ab plane": 0.67, "along c": 0.7}, "electron_density_of_states_mass_mₑ": 0.65, "effective_density_of_conduction_states_at_300_K_per_cm3": 1.3e+19, "distance_to_the_next_conduction_band_of_its_spin_eV": 0.35, "hole_mass_mₑ": 18, "hole_masses_by_direction_mₑ": {"in the ab plane": 12, "along c": "over 50"}, "hole_density_of_states_mass_mₑ": 18, "effective_density_of_valence_states_at_300_K_per_cm3": 1.8e+21, "distance_to_the_next_valence_band_of_its_spin_eV": 0.01}, "structure": {"cell": {"a": 5.518, "c": 9.03}, "sites": [["Cs", "1a", 0, 0, 0], ["Cm", "1b", 0, 0, 0.5], ["Se", "2d", "1/3", "2/3", 0.2752], ["O", "2d", "1/3", "2/3", 0.0962], ["O", "6g", 0.0809, 0.365, 0.3401]], "relaxed_in": "r²SCAN", "starting_structure": "a guess, made by putting other elements into another crystal's structure, with its cell estimated from like compounds, by learned potentials and a fit to DFT's volumes"}, "ground_state": {"method": "r²SCAN", "program": "dft", "energy_above_hull_meV_per_atom": 0, "magnetic_order": "antiferromagnetic", "kind_of_order_is_decided_in_this_method": false}, "notes_on_the_results": {"notes": ["Holes: 11.9 mₑ in the ab plane and 310 along c, with a harmonic mean of 17.5. Their density-of-states mass, with all bands and valleys, is 17.6 mₑ. At the edge's own wavevector, the next band of its spin lies 0.05 eV lower. Among the states within 0.1 eV of the edge, that vertical distance falls to about 0.01 eV.", "HSE06 puts a band edge in another valley, so the masses may differ from these.", "The magnetic cell is twice as large as the crystal's primitive cell. That folds the bands, so the next band can be the same one, brought from another wavevector.", "The remaining notes are on the crystal's structure and ground state.", "The magnetic order is undecided, since the lowest states are too close to rank with confidence.", "The gap depends on the order: in r²SCAN and on the same k-points, another state, with a net moment of 7.0 μB per formula unit, has a gap that is 0.13 eV narrower."], "on_the_method": {"known_error": "We have no test on magnets or on bands as narrow as its holes', whose masses depend strongly on the functional, and whose real carriers often hop as small polarons."}}, "run_times": {"this_property": ["r²SCAN single point with band energies, 5 runs (24 atoms, 96 k-points, spin-polarised): from 2.8 min (bands at 185 k-points) to 6.9 min (bands at 320 k-points) on 16 vCPUs (Intel Xeon), summing to 24 min.", "BoltzTraP2, band interpolation and Boltzmann transport (24 atoms, 16 bands, 513 irreducible k-points): 5 s on 4 vCPUs (AMD EPYC).", "Together these used 6.3 vCPU-hours."]}}